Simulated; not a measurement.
{"series": "Ordered monolayers: R–SO₃H → RSO₃* + ½ H₂; bare Ni(111); 4.81 molecules per nm²", "what_changes": "the tail", "about": "These values are gathered from the members' own records, and the series may have further members that aren't given here. A pair of members is compared in the methods that have both. The methods disagree on it if two put it in opposite orders, each by more than any stated margin, and it's otherwise too close to tell if one is within that margin. Signs are counted likewise. A percentage is null where the mean size is within the margin. Agreement between methods doesn't show that they're right.", "quantities": [{"quantity": "the energy of the equation, per molecule, in eV", "methods_and_checks": ["Plane-wave PAW DFT in VASP 6.6.1, at 0 K with no vibrations. rev-vdW-DF2 relaxed the structures, and r²SCAN+rVV10, optB88-vdW and BEEF-vdW are single points on those. These calculations missed our marks against measured monolayers, as their changes of work function are off by 69 to 87%, mostly too negative, and their energies are unchecked. A second, harder search of 55 random layers found a packing over 0.1 eV lower for 3 of them, by up to 0.3 eV (16%). It moved their changes of work function, which depend strongly on the packing, by about 0.14 eV (12%) on average, and by up to 1.6 eV."], "members": [{"member": "R = butyl", "rev-vdW-DF2": -1.34, "r²SCAN+rVV10": -1.77, "optB88-vdW": -1.64, "BEEF-vdW": -0.89}, {"member": "R = phenyl", "rev-vdW-DF2": -1.31, "r²SCAN+rVV10": -1.93, "optB88-vdW": -1.58, "BEEF-vdW": -0.78}, {"member": "R = octyl", "rev-vdW-DF2": -1.64, "r²SCAN+rVV10": -2.08, "optB88-vdW": -2.09, "BEEF-vdW": -1.07}, {"member": "R = dodecyl", "rev-vdW-DF2": -2.0, "r²SCAN+rVV10": -2.36, "optB88-vdW": -2.57, "BEEF-vdW": -1.5}], "agreement": {"margin": 0.1, "all methods": {"on_each_member's_sign": {"agree": 4, "disagree": 0}, "on_each_pair's_order": {"agree": 5, "disagree": 1}}, "r²SCAN+rVV10 against rev-vdW-DF2": {"on_each_member's_sign": {"agree": 4, "disagree": 0}, "on_each_pair's_order": {"agree": 5, "disagree": 0, "too_close_to_tell": 1}, "mean_difference": -0.462, "mean_absolute_difference_as_percent_of_the_mean_size": 29.4, "mean_absolute_difference_in_changes_between_members_as_percent_of_their_mean_size": 33.3}, "optB88-vdW against rev-vdW-DF2": {"on_each_member's_sign": {"agree": 4, "disagree": 0}, "on_each_pair's_order": {"agree": 5, "disagree": 0, "too_close_to_tell": 1}, "mean_difference": -0.397, "mean_absolute_difference_as_percent_of_the_mean_size": 25.3, "mean_absolute_difference_in_changes_between_members_as_percent_of_their_mean_size": 44.3}, "BEEF-vdW against rev-vdW-DF2": {"on_each_member's_sign": {"agree": 4, "disagree": 0}, "on_each_pair's_order": {"agree": 5, "disagree": 0, "too_close_to_tell": 1}, "mean_difference": 0.512, "mean_absolute_difference_as_percent_of_the_mean_size": 32.6, "mean_absolute_difference_in_changes_between_members_as_percent_of_their_mean_size": 16.5}}}, {"quantity": "the change of work function, in eV", "methods_and_checks": ["Plane-wave PAW DFT in VASP 6.6.1, at 0 K with no vibrations. rev-vdW-DF2 relaxed the structures, and r²SCAN+rVV10, optB88-vdW and BEEF-vdW are single points on those. These calculations missed our marks against measured monolayers, as their changes of work function are off by 69 to 87%, mostly too negative, and their energies are unchecked. A second, harder search of 55 random layers found a packing over 0.1 eV lower for 3 of them, by up to 0.3 eV (16%). It moved their changes of work function, which depend strongly on the packing, by about 0.14 eV (12%) on average, and by up to 1.6 eV."], "members": [{"member": "R = butyl", "rev-vdW-DF2": -0.66, "r²SCAN+rVV10": -0.51, "optB88-vdW": -0.61, "BEEF-vdW": -0.46}, {"member": "R = phenyl", "rev-vdW-DF2": -2.73, "r²SCAN+rVV10": -2.74, "optB88-vdW": -2.7, "BEEF-vdW": -2.57}, {"member": "R = octyl", "rev-vdW-DF2": -0.65, "r²SCAN+rVV10": -0.51, "optB88-vdW": -0.59, "BEEF-vdW": -0.45}, {"member": "R = dodecyl", "rev-vdW-DF2": -0.51, "r²SCAN+rVV10": -0.36, "optB88-vdW": -0.47, "BEEF-vdW": -0.3}], "agreement": {"margin": 0.3, "all methods": {"on_each_member's_sign": {"agree": 3, "disagree": 0, "too_close_to_tell": 1}, "on_each_pair's_order": {"agree": 3, "disagree": 0, "too_close_to_tell": 3}}, "r²SCAN+rVV10 against rev-vdW-DF2": {"on_each_member's_sign": {"agree": 4, "disagree": 0}, "on_each_pair's_order": {"agree": 3, "disagree": 0, "too_close_to_tell": 3}, "mean_difference": 0.107, "mean_absolute_difference_as_percent_of_the_mean_size": 9.9, "mean_absolute_difference_in_changes_between_members_as_percent_of_their_mean_size": 7.3}, "optB88-vdW against rev-vdW-DF2": {"on_each_member's_sign": {"agree": 4, "disagree": 0}, "on_each_pair's_order": {"agree": 3, "disagree": 0, "too_close_to_tell": 3}, "mean_difference": 0.045, "mean_absolute_difference_as_percent_of_the_mean_size": 4.0, "mean_absolute_difference_in_changes_between_members_as_percent_of_their_mean_size": 1.5}, "BEEF-vdW against rev-vdW-DF2": {"on_each_member's_sign": {"agree": 3, "disagree": 0, "too_close_to_tell": 1}, "on_each_pair's_order": {"agree": 3, "disagree": 0, "too_close_to_tell": 3}, "mean_difference": 0.193, "mean_absolute_difference_as_percent_of_the_mean_size": 16.9, "mean_absolute_difference_in_changes_between_members_as_percent_of_their_mean_size": 2.2}}}]}